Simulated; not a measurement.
{"formula": "Ca3Ni4Ga7", "space_group": "C2/m", "property": "Bader charges", "method": {"name": "r²SCAN, with Bader's analysis of the density", "program": "our DFT code", "known_error": "In our tests on over 100 crystals, our DFT code's and VASP's mean charges of an element differed by 0.01 e in the median, and by about 0.3 e at most, in perchlorates, where our DFT code's match a calculation with all the electrons."}, "notes": ["Sites are numbered by element in the order of the structure's list, and are given only where an element's atoms differ by 0.05 e or more.", "A Bader charge is not an oxidation state: in a salt it's usually smaller, and in an alloy it also counts how the atoms share the space.", "Our own script averages the atoms' charges, and gives any maximum of the density on a bond between two like atoms of a non-metal or metalloid to those atoms.", "Electrons between the atoms, as in an electride, count as an atom's unless the density has a maximum there."], "values": {"mean_charges_e": {"Ca": 1.34, "Ni": -0.69, "Ga": -0.18}, "charges_of_unlike_sites_e": {"Ca1": 1.39, "Ca2": 1.32, "Ni1": -0.65, "Ni2": -0.73, "Ga1": -0.32, "Ga2": -0.12, "Ga3": -0.22, "Ga4": -0.14}, "mean_basin_volumes_Å3": {"Ca": 12.9, "Ni": 17.2, "Ga": 18.2}}, "structure": {"cell": {"a": 15.141, "b": 4.137, "c": 9.036, "beta": 124.06}, "sites": [["Ca", "2a", 0, 0, 0], ["Ca", "4i", 0.3071, 0, 0.3017], ["Ni", "4i", 0.1175, 0, 0.8342], ["Ni", "4i", 0.3357, 0, 0.7054], ["Ga", "2c", 0, 0, 0.5], ["Ga", "4i", 0.1536, 0, 0.4184], ["Ga", "4i", 0.3194, 0, 0.9717], ["Ga", "4i", 0.4989, 0, 0.719]], "relaxed_in": "r²SCAN", "starting_structure": "a guess, made by putting other elements into a known structure and scaling its cell"}, "ground_state": {"method": "r²SCAN", "program": "our DFT code", "energy_above_hull_meV_per_atom": 87, "magnetic_order": "none"}, "run_times": {"this_property": ["Our DFT code, r²SCAN single point with Bader charges (14 atoms, 400 k-points): 45 s on 16 vCPUs (Intel Xeon)."]}}